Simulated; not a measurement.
{"property": "binding of a point defect to a dislocation", "host": "Au", "host_structure": "fcc", "dislocation": "1/2⟨110⟩ 60° dislocation", "burgers_vector": "1/2⟨110⟩, 2.89 Å long", "line": "⟨110⟩", "glide_plane": "{111}", "defect": "interstitial Au", "series": ["Interstitials at the 1/2⟨110⟩ 60° dislocation in Au, by defect", "Interstitial Au at the dislocations of Au, by dislocation", "Interstitial Au at the 1/2⟨110⟩ 60° dislocation in fcc elements, by host"], "definition": "The defect's energy in the perfect crystal less that at its best place found at the core, each over the same cell without it, so that a positive value means attraction. The defect is defined by the atoms added and removed, and may take any shape.", "cell": "A periodic cell of 630 atoms, 8.7 Å long along the line, has two straight dislocations of opposite sign. Each lies 22 Å from the nearest other, and the cell was strained to cancel its mean normal stresses across the line, which leaves shear stresses of up to 0.6 GPa. Like dislocations repeat every 44 Å on a glide plane, which makes a split or spread core narrower than a lone one. One dislocation takes the defect.", "method": "Plane-wave PAW DFT in our DFT code, at 0 K, with no vibrations or spin–orbit coupling. Every run has a cutoff of 330 eV (the middle of its fade, and below the program's default for many elements), with our DFT code's larger frozen core for Au, and Gaussian smearing of 0.25 eV. PBEsol relaxed the structures, at its own lattice. The values in r²SCAN and RPBE are single points on those, scaled to each one's own volume. Each supercell's energy follows our DFT code's search for lower electronic states, magnetic ones included. The reference is a perfect supercell of 243 atoms with the same length along the line. Forces are under 0.02 eV/Å, with the atoms over 12 Å across the line from the defect held, on a 1×1×2 k-mesh that is shifted by a quarter step. Half-shifted meshes of 2×2×7 and 3×3×7 in the two cells, run from the same moments with no new search, change PBEsol's binding by -0.03 eV, which is added to each method's value. They also decide between places within 0.08 eV.", "search": "At the core the learned potential PET-MAD made 80 relaxations, from unlike hollows and other places and from random leaps. DFT relaxed 4 structures: the lowest of those. The perfect crystal was searched likewise, with 4 in DFT.", "known_errors": "This kind of calculation narrowly missed its check against measurements. r²SCAN gave 9 of 13 bindings within a factor of 1.5 (median error 18%), while H in Al, N in Fe, O in Ta and Ag in Al were 36 to 70% too weak. Differences between like cases had 13 of 16 signs right, but a median error of 53%, where 50% was allowed. That covers only the hosts Al, Fe, Ni, Cu, Ag, Ta and W. In a test with embedded-atom potentials, this cell bound a vacancy 15% more strongly in Al and 26% more strongly in Cu than a cell over twice as wide. In 5 DFT repeats, a line at least half as long again changed the binding by 0.015 eV (3%) on average. In 11 random cases, a search twice as wide and from another seed changed none by over 0.03 eV (3%). On nine bindings in Al, Cu, Mo and W, eight of them in smaller cells, r²SCAN in VASP differed by 0.012 eV (2%) on average, and by at most 0.035 eV (9%). On 27 in Al, Nb and Ta it differed by 0.029 eV (4%) on average, and most for Fe, whose moments differed too: by 0.12 eV (14%) in Ta, and by 0.23 eV in Nb, where our DFT code found no binding. In 58 tests of r²SCAN, PBEsol and RPBE on small cells, these settings gave forces within 0.5% of those at 600 eV with the default cores.", "doubts": ["Some of these results are doubtful; see the notes after them."], "binding_energy_eV": {"PBEsol": 2.38, "r²SCAN": 2.04, "RPBE": 1.84}, "agreement": "All find attraction. They span 0.54 eV, or 26% of their mean size.", "by_place": {"about": "PBEsol's binding at each unlike place that it relaxed, on the relaxations' mesh, plus the finer meshes' change of the best place's binding. So the other rows can be 0.1 eV off.", "columns": ["x from the core's middle (Å)", "y", "the clean site's volume (% over the crystal's)", "nearest atoms", "binding (eV)"], "rows": [[2.8, 2.1, 1.7, "a central Au with 10 Au at 2.61–3.06 Å", 2.38], [2.8, 2.1, 1.7, "a central Au with 11 Au at 2.65–3.12 Å", 2.38], [3.2, 2.1, 1.8, "a central Au with 10 Au at 2.60–3.06 Å", 2.29]]}, "structures_in_PBEsol": {"about": "Of the main states. Atoms are given in Å from the middle of the defect, with z along the line, and at the core y normal to {111}. The crystal's nearest neighbours are 2.89 Å apart. An interstitial's clean site is the six nearest atoms of the clean cell.", "clean_core": {"atoms_unlike_the_crystal's_by_common_neighbour_analysis_in_2.89_ang_of_line": {"hcp": 7, "other": 5}}, "at_the_core": {"ang_from_the_core's_middle": 3.5, "side": "away from the extra half-plane (stretched)", "clean_site's_Voronoi_volume_percent_over_the_crystal's": 1.7, "nearest_atoms": "a central Au with 10 Au at 2.61–3.06 Å", "host_atoms_that_moved_over_0.3_bonds": 3, "moment_added_to_the_cell_muB": 0.0, "atoms": ["Au 0.23 0.00 0.14", "Au -1.92 -0.05 -1.38", "Au -1.76 0.00 1.94", "Au 1.00 2.46 -0.70", "Au -1.42 -2.37 0.21", "Au 2.23 0.12 -1.76", "Au 0.95 -2.34 -1.36", "Au 2.53 0.03 1.37", "Au -1.73 2.29 0.37", "Au 0.97 -2.35 1.57", "Au 0.87 2.17 2.20", "Au -1.76 2.38 -2.51", "Au -1.42 -2.40 -2.73", "Au 3.37 -2.29 -0.04", "Au -0.73 0.06 -4.02", "Au -4.13 -0.02 0.35", "Au -1.41 -2.41 3.11"]}, "in_the_perfect_crystal": {"nearest_atoms": "a central Au with 10 Au at 2.50–3.18 Å", "host_atoms_that_moved_over_0.3_bonds": 2, "moment_added_to_the_cell_muB": 0.0, "atoms": ["Au -0.09 -0.12 0.01", "Au 1.36 1.92 -0.02", "Au -1.53 -2.17 -0.01", "Au 1.68 -1.43 -1.52", "Au -1.92 1.10 -1.52", "Au 1.69 -1.43 1.51", "Au -1.92 1.11 1.51", "Au 0.72 1.02 2.77", "Au 0.72 1.02 -2.79", "Au -0.94 -1.33 2.78", "Au -0.95 -1.34 -2.80", "Au -0.20 3.49 1.50", "Au 3.37 0.98 1.50", "Au -0.21 3.49 -1.52", "Au 3.37 0.97 -1.52", "Au -0.03 -3.81 1.50", "Au -0.02 -3.81 -1.51", "Au -3.59 -1.31 1.50", "Au -3.60 -1.31 -1.51", "Au -2.64 3.41 -0.01", "Au 4.10 -1.35 -0.01"]}}, "notes_on_the_results": {"doubts": ["A self-interstitial's strain reaches much farther than those of the solutes on which the cells were tested. A dislocation with an edge component can absorb it as a step of climb, so the value is for one in each cell's length of line."]}, "run_times": ["PBEsol relaxation of the host alone in the dipole's cell, with a search for lower electronic states, in our DFT code (630 atoms): 240 s on one H200.", "a search of a defect's sites and shapes, with the learned potential PET-MAD, 2 runs (243 to 630 atoms): 398 to 786 s each on 16 vCPUs (AMD EPYC, Intel Xeon).", "PBEsol relaxation of the defect in the dipole's cell, with a search for lower electronic states, in our DFT code, 4 runs (631 atoms): 153 to 187 s each on one H100.", "PBEsol single point of the host alone in the dipole's cell, on a finer mesh, in our DFT code (630 atoms): 78 s on one H200.", "PBEsol single point of the defect in the dipole's cell, on a finer mesh, in our DFT code, 2 runs (631 atoms): 109 to 126 s each on one H100.", "r²SCAN single point of the defect in the dipole's cell, with a search for lower electronic states, in our DFT code (631 atoms): 217 s on one H100.", "r²SCAN single point of the host alone in the dipole's cell, with a search for lower electronic states, in our DFT code (630 atoms): 214 s on one H100.", "RPBE single point of the defect in the dipole's cell, with a search for lower electronic states, in our DFT code (631 atoms): 137 s on one H100.", "RPBE single point of the host alone in the dipole's cell, with a search for lower electronic states, in our DFT code (630 atoms): 135 s on one H100.", "PBEsol relaxation of the host alone in the perfect supercell, with a search for lower electronic states, in our DFT code (243 atoms): 644 s on 16 vCPUs (AMD EPYC).", "PBEsol relaxation of the defect in the perfect supercell, with a search for lower electronic states, in our DFT code, 4 runs (244 atoms): 27 to 35 s each on one H100.", "PBEsol single point of the host alone in the perfect supercell, on a finer mesh, in our DFT code (243 atoms): 26 s on one H100.", "PBEsol single point of the defect in the perfect supercell, on a finer mesh, in our DFT code, 2 runs (244 atoms): 26 s each on one H100.", "r²SCAN single point of the defect in the perfect supercell, with a search for lower electronic states, in our DFT code (244 atoms): 33 s on one H100.", "r²SCAN single point of the host alone in the perfect supercell, with a search for lower electronic states, in our DFT code (243 atoms): 846 s on 16 vCPUs (AMD EPYC).", "RPBE single point of the defect in the perfect supercell, with a search for lower electronic states, in our DFT code (244 atoms): 22 s on one H100.", "RPBE single point of the host alone in the perfect supercell, with a search for lower electronic states, in our DFT code (243 atoms): 603 s on 16 vCPUs (AMD EPYC)."]}